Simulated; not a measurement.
{"formula": "La8P3S5", "space_group": "R-3m", "property": "plasma frequency and Fermi velocity", "method": {"name": "r²SCAN+rVV10", "program": "The DFT code and BoltzTraP2 26.3.1", "known_error": "In our tests on 28 metals, its plasma frequencies missed the measured ones by 13% in the median and were mostly too high, most of all in the magnets Fe and FeSn, at 1.7 and 2.6 times the measured."}, "notes": ["The sums over the Fermi surface are at 300 K, without spin–orbit coupling. The plasma frequency is Drude's, unscreened. All electrons are taken to have one mean free path λ, which isn't calculated. Correlations that make electrons heavier are left out."], "caution": "Some of these results are doubtful; see the notes after them.", "structure": {"cell": {"a": 8.401, "c": 20.541}, "sites": [["La", "6c", 0, 0, 0.2484], ["La", "18h", 0.1654, 0.8346, 0.0847], ["P", "9d", 0.5, 0, 0.5], ["S", "3a", 0, 0, 0], ["S", "3b", 0, 0, 0.5], ["S", "9e", 0.5, 0, 0]], "relaxed_in": "r²SCAN+rVV10", "starting_structure": "a guess, made by putting other elements into another crystal's structure, and relaxing or resizing it with learned potentials"}, "values": {"plasma_frequency_eV": 4.28, "rms_fermi_velocity_1e5_m_per_s": 6.74, "resistivity_times_mean_free_path_1e-16_ohm_m2": 18.9, "lowest_plasma_frequency_eV": 4.21, "highest_plasma_frequency_eV": 4.32, "resistivity_times_mean_free_path_along_best_axis_1e-16_ohm_m2": 18.6, "resistivity_times_mean_free_path_along_worst_axis_1e-16_ohm_m2": 19.4}, "ground_state": {"method": "r²SCAN+rVV10", "program": "dft", "energy_above_hull_meV_per_atom": 1, "magnetic_order": "none"}, "notes_on_the_results": {"notes": ["The plasma frequency is 4.32 eV in the ab plane and 4.21 along c, with a root mean square of 4.28. On their own k-mesh, these sums have 0.40 states per eV and atom at the Fermi level.", "The resistivity times λ is 18.6 × 10⁻¹⁶ Ω m² in the ab plane and 19.4 along c, with a harmonic mean of 18.9.", "A check of the slopes at some points suggests that the interpolation makes the plasma frequency about 4% too low."]}, "run_times": {"this_property": ["r²SCAN+rVV10 single point with band energies, 21 runs (16 atoms, 5×5×5 k-mesh): from 13 s (bands at 32 k-points) to 1.9 min (bands at 1,239 k-points) on 16 vCPUs (AMD EPYC), summing to 24 min.", "BoltzTraP2, band interpolation and Boltzmann transport, 6 runs (16 atoms): from 4 s (6 bands, 32 irreducible k-points) to 63 s (7 bands, 3,009 irreducible k-points) on 4 vCPUs (Intel Xeon), summing to 90 s.", "BoltzTraP2, band interpolation and Boltzmann transport (16 atoms, 7 bands, 8,672 irreducible k-points): 5.8 min on 32 vCPUs (AMD EPYC).", "Together these used 9.6 vCPU-hours."]}}